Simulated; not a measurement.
{"material": "R-3c InBO₃(10-14) on P4₁2₁2 SiO₂(001)", "family": "junctions of semiconductors and insulators", "design": {"substrate": "SiO2 P4_12_12", "film": "InBO3", "fit": 1}, "method": "One abrupt interface between two stoichiometric slabs in vacuum, at 0 K, with the film strained to the substrate. Indices are on the axes of each space group's standard setting. Each crystal was relaxed beforehand in r²SCAN+rVV10 in VASP. The learned potential PET-MAD ranked its faces and endings, and with D3 chose the arrangement, and but for magnetic metals and some other magnets set the film's thinning and inner displacements and each slab's far face, which DFT holds as they are. r²SCAN+rVV10 in our DFT code (PAW, 480 eV, dipole correction) relaxed up to 6 Å on each side of the interface, and the same atoms of each slab alone, for up to three pairs of endings. The values are those of the pair with the highest work of separation less the cost of its two cuts, which is the potential's less what the bare slabs gain in DFT. That pair's bare substrate is then looked up in a table, made once beforehand, of the slabs that this library's calculations relaxed for the same cut of that face. The lowest in the same cell and on the same k-mesh is taken, unless one on another mesh, or in a smaller cell that tiles this one, is clearly lower. Any with more paired anions is passed over. The table's slab is run as it stands, in this cell and on this k-mesh, and here it's 0.62 J/m² lower than the search's own. So the work of separation, the substrate's bare levels and the dipole are that slab's. The bare film is the search's own, and may not be its lowest. The field that carries the joined cell's band edges to the interface is still fitted with the search's own slab. Band edges are those of the unstrained bulk crystals in HSE06, plus any spin–orbit shift, lined up by the atoms' potentials in each slab's middle, and followed to the interface along any field there. The spin–orbit shifts of InBO₃ are from r²SCAN in VASP.", "check_against_measurements": {"summary": "The valence offsets were compared with published measurements on 103 pairs, whatever face was measured, and the conduction offsets on 40, many of them derived from measured gaps. They were 0.91 and 0.93 eV off (root mean square). Half of the valence offsets were within 0.38 eV, but 19 missed by over 1 eV, and the worst by 3.9 eV. Sorted afterwards, those with a face that is said to be made neutral by a partly filled plane, or with a warning of a field, did no better than predicting no change, and those with a gap of over 6 eV were about 1.2 eV off. The work and the dipole are unchecked. About a fifth of the library was added after this comparison: most of its magnets, ordered alloys and semimetals, every crystal of over 24 atoms, and those with Pr, Nd or a noble gas.", "properties": {"valence offset": {"bar": "missed, with a mean error in a change of 0.92 eV, against a bar of 0.35 and 1.76 for predicting no change", "least_change_taken_as_resolved": "0.95 eV"}, "conduction offset": {"bar": "missed, with a mean error in a change of 0.70 eV, against a bar of 0.35 and 1.42 for predicting no change", "least_change_taken_as_resolved": "0.95 eV"}}}, "known_limit": "Our DFT code often warns that a k-mesh, which is shifted off Γ, lacks the crystal's symmetry. For 107 bulk crystals with that warning, the HSE06 gaps were within 0.1 eV of VASP's. Its effect on the slabs is untested.", "warnings": ["Nothing tests how far the two crystals would react in time, or whether this interface could be grown. Other faces, endings or oxygen contents can give very different values."], "caution": "Some of these results are doubtful; see the notes after them.", "substrate": {"formula": "SiO2", "space_group": "P4_12_12", "lattice_lengths_A": [4.954, 4.954, 6.855], "face": "(001)", "cells_in_the_ending": 1, "outer_planes_before_relaxing": "O, Si at 0.4 Å, O at 0.9 Å, O at 1.7 Å", "on_the_relaxed_bare_face": "each element's outermost atom lies at a depth of 0.0 Å for O and 1.1 Å for Si", "hse06_gap_eV": 7.56, "r2scan_rvv10_gap_without_spin_orbit_coupling_eV": 6.27, "spin_orbit_coupling_included": false, "bare_ionisation_energy_eV": null, "bare_electron_affinity_eV": null}, "film": {"formula": "InBO3", "space_group": "R-3c", "lattice_lengths_A": [4.84, 4.84, 15.442], "face": "(10-14)", "cells_in_the_ending": 1, "outer_planes_before_relaxing": "O₂, In₂B₂O₂ at 0.8 Å, O₂ at 1.6 Å, O₂ at 2.8 Å", "on_the_relaxed_bare_face": "each element's outermost atom lies at a depth of 0.0 Å for O, 0.7 Å for B and 0.9 Å for In", "note": "The lattice lengths are the unstrained crystal's, and the bare levels the strained film's.", "hse06_gap_eV": 4.76, "r2scan_rvv10_gap_without_spin_orbit_coupling_eV": 3.6, "spin_orbit_coupling_included": true, "bare_ionisation_energy_eV": 8.58, "bare_electron_affinity_eV": 3.82}, "fit": "2 cells of InBO₃(10-14) on 3 of SiO₂(001), with [1-210] along [100], in 73.6 Å² and 239 atoms; the film is strained by +2.4% and −2.2% in the plane and +0.3% along its normal", "values": {"valence_offset_eV": 0.15, "conduction_offset_eV": -2.65, "work_of_separation_J_per_m2": 1.19, "shortest_distance_across_A": 1.56, "interface_dipole_eV": null, "alignment": "between types I and II, as the two valence edges are nearly level"}, "standard_errors": {}, "definitions": {"valence_offset_eV": "The film's valence edge less the substrate's.", "conduction_offset_eV": "The film's conduction edge less the substrate's.", "work_of_separation_J_per_m2": "The energy to part the interface into two relaxed slabs, with the film still strained.", "shortest_distance_across_A": "The shortest distance between an atom of the substrate and one of the film.", "interface_dipole_eV": "How far joining raises the film's levels against the substrate's, from where a common vacuum level puts them."}, "search": ["the learned potential PET-MAD, with D3's dispersion, relaxed 32 placings of 2 pairs of endings, and has a work of separation of 1.74 J/m² for this one, against its own bare slabs", "SiO₂ ends, before relaxing and in one cell of its face, in O, Si at 0.4 Å, O at 0.9 Å, O at 1.7 Å", "InBO₃ ends, before relaxing and in one cell of its face, in O₂, In₂B₂O₂ at 0.8 Å, O₂ at 1.6 Å, O₂ at 2.8 Å"], "other_endings": ["with SiO₂ ending in O, Si at 1.3 Å, O at 1.7 Å, O at 2.5 Å, the search's own cells rank 0.42 J/m² behind in the same DFT, and that pair was taken no further"], "bonding": "shortest distance across 1.56 Å (B–O, the film's atom first); contacts within 1.17 times their covalent radii and 0.7 Å of both atoms' shortest: B–O 1.4 per nm² at 1.56 Å, O–Si 4.1 per nm² at 1.63–1.94 Å, In–O 2.7 per nm² at 2.07–2.21 Å", "structure": {"cell_A": [[4.954, 0.0, 0.0], [0.0, 14.861, 0.0], [0.0, 0.0, 51.2]], "symbols": "O Si O O Si O O Si O O Si O O Si O O Si O O Si O O Si O O Si O O Si O O Si O O Si O O Si O O Si O O Si O O Si O O Si O O Si O O Si O O Si O O Si O O Si O O Si O O Si O O Si O O Si O O Si O O Si O O Si O O Si O O Si O O Si O O Si O O O In In B B O O O O O O In In B B O O O O O O In In B B O O O O O O In In B B O O O O O O In In B B O O O O O O In In B B O O O O O O In In B B O O O O O O In In B B O O O O O O In In B B O O O O O O In In B B O O O O O O In In B B O O O O O O In In B B O O O O O O In In B B O O O O O O In In B B O O O O", "substrate_atoms": 99, "positions_from_the_learned_potential_A": [[4.17, 1.31, 6.66], [0.48, 0.94, 7.41], [1.1, 4.43, 7.58], [1.34, 1.92, 8.34], [1.53, 3.46, 8.79], [3.06, 3.67, 9.23], [0.59, 3.77, 10.07], [4.0, 3.99, 10.51], [3.79, 0.58, 10.94], [3.65, 3.05, 11.76], [3.44, 1.51, 12.21], [1.91, 1.3, 12.66], [4.38, 1.17, 13.48], [0.96, 0.96, 13.93], [1.17, 4.38, 14.38], [1.3, 1.91, 15.19], [1.51, 3.44, 15.64], [3.05, 3.65, 16.09], [0.57, 3.78, 16.91], [3.99, 3.99, 17.36], [3.78, 0.57, 17.81], [3.65, 3.05, 18.62], [3.44, 1.51, 19.07], [1.94, 1.34, 19.63], [4.41, 1.04, 20.27], [0.95, 1.01, 20.89], [1.5, 4.51, 21.16], [0.96, 2.12, 22.06], [1.12, 3.66, 22.49], [2.28, 3.66, 23.6], [4.73, 4.43, 22.97], [3.65, 4.32, 24.19], [3.35, 13.88, 25.32], [4.17, 6.26, 6.66], [0.48, 5.9, 7.41], [1.1, 9.39, 7.58], [1.34, 6.87, 8.34], [1.53, 8.41, 8.79], [3.06, 8.62, 9.23], [0.59, 8.73, 10.07], [4.0, 8.94, 10.51], [3.79, 5.53, 10.94], [3.65, 8.0, 11.76], [3.44, 6.47, 12.21], [1.91, 6.26, 12.66], [4.38, 6.13, 13.48], [0.96, 5.92, 13.93], [1.17, 9.34, 14.38], [1.3, 6.86, 15.19], [1.51, 8.39, 15.64], [3.05, 8.6, 16.09], [0.57, 8.73, 16.91], [3.99, 8.94, 17.36], [3.78, 5.52, 17.81], [3.65, 8.0, 18.62], [3.44, 6.47, 19.07], [1.89, 6.4, 19.5], [4.4, 6.11, 20.32], [1.0, 6.0, 20.78], [1.19, 9.34, 21.14], [1.25, 6.97, 22.07], [1.49, 8.5, 22.48], [2.99, 8.75, 23.0], [0.54, 9.02, 23.71], [3.98, 9.47, 24.05], [3.24, 5.74, 24.87], [4.17, 11.22, 6.66], [0.48, 10.85, 7.41], [1.1, 14.34, 7.58], [1.34, 11.82, 8.34], [1.53, 13.36, 8.79], [3.06, 13.58, 9.23], [0.59, 13.68, 10.07], [4.0, 13.9, 10.51], [3.79, 10.48, 10.94], [3.65, 12.95, 11.76], [3.44, 11.42, 12.21], [1.91, 11.21, 12.66], [4.38, 11.08, 13.48], [0.96, 10.87, 13.93], [1.17, 14.29, 14.38], [1.3, 11.82, 15.19], [1.51, 13.35, 15.64], [3.05, 13.56, 16.09], [0.57, 13.69, 16.91], [3.99, 13.9, 17.36], [3.78, 10.48, 17.81], [3.65, 12.95, 18.62], [3.44, 11.42, 19.07], [1.87, 11.21, 19.41], [4.35, 11.05, 20.33], [0.96, 10.88, 20.69], [1.32, 14.44, 21.54], [1.32, 11.82, 21.92], [1.65, 13.25, 22.59], [3.2, 13.22, 22.98], [0.67, 13.28, 23.89], [4.12, 12.76, 24.31], [3.78, 11.06, 24.08], [3.33, 3.45, 44.54], [0.02, 14.59, 44.54], [1.62, 13.63, 43.64], [1.73, 2.48, 43.64], [4.23, 0.59, 43.81], [4.07, 4.3, 43.81], [2.82, 0.59, 43.84], [0.53, 4.31, 43.84], [4.87, 1.52, 42.96], [3.44, 5.23, 42.96], [0.96, 13.94, 41.63], [2.39, 2.79, 41.63], [4.18, 1.8, 40.89], [4.13, 5.52, 40.89], [1.68, 3.67, 40.85], [1.67, 14.81, 40.85], [0.3, 3.68, 40.89], [3.05, 14.82, 40.89], [2.37, 4.55, 40.05], [0.98, 0.83, 40.05], [3.44, 2.14, 38.87], [4.86, 13.28, 38.86], [1.68, 4.84, 38.04], [1.68, 1.12, 38.04], [4.16, 14.13, 38.04], [4.15, 2.98, 38.04], [2.78, 14.13, 38.04], [0.58, 2.98, 38.04], [4.86, 0.11, 37.21], [3.44, 3.83, 37.21], [0.97, 5.15, 36.02], [2.38, 1.43, 36.02], [4.15, 0.42, 35.19], [4.15, 4.14, 35.19], [1.68, 2.28, 35.19], [1.67, 13.43, 35.19], [0.3, 2.28, 35.19], [3.05, 13.43, 35.19], [2.39, 3.13, 34.36], [0.97, 14.27, 34.36], [3.44, 0.74, 33.17], [4.86, 4.45, 33.17], [1.68, 3.44, 32.34], [1.68, 14.58, 32.34], [4.16, 5.3, 32.34], [4.15, 1.58, 32.34], [2.78, 5.3, 32.34], [0.58, 1.58, 32.34], [4.86, 13.58, 31.52], [3.44, 2.43, 31.51], [0.98, 3.88, 30.26], [2.36, 14.83, 30.37], [4.13, 13.9, 29.48], [4.14, 2.75, 29.5], [1.66, 0.88, 29.61], [1.7, 4.65, 29.39], [0.28, 0.86, 29.55], [3.08, 4.67, 29.38], [2.3, 1.81, 28.86], [1.04, 5.5, 28.48], [3.29, 14.29, 27.6], [4.67, 2.9, 27.49], [1.38, 1.83, 26.9], [1.69, 13.24, 26.65], [3.76, 2.84, 26.37], [3.89, 0.01, 26.4], [2.51, 3.58, 26.63], [0.39, 0.06, 26.43], [4.43, 3.32, 25.2], [3.3, 1.36, 26.12], [3.33, 10.88, 44.54], [0.02, 7.16, 44.54], [1.62, 6.2, 43.64], [1.73, 9.91, 43.64], [4.23, 8.02, 43.81], [4.07, 11.73, 43.81], [2.82, 8.02, 43.84], [0.53, 11.74, 43.84], [4.87, 8.95, 42.96], [3.44, 12.67, 42.96], [0.96, 6.51, 41.63], [2.39, 10.22, 41.63], [4.18, 9.23, 40.89], [4.13, 12.95, 40.89], [1.68, 11.1, 40.85], [1.67, 7.38, 40.85], [0.3, 11.11, 40.89], [3.05, 7.39, 40.89], [2.37, 11.98, 40.05], [0.98, 8.26, 40.05], [3.44, 9.57, 38.87], [4.86, 5.85, 38.86], [1.68, 12.27, 38.04], [1.68, 8.56, 38.04], [4.16, 6.7, 38.04], [4.15, 10.41, 38.04], [2.78, 6.7, 38.04], [0.58, 10.41, 38.04], [4.86, 7.55, 37.21], [3.44, 11.26, 37.21], [0.97, 12.58, 36.02], [2.38, 8.86, 36.02], [4.15, 7.86, 35.19], [4.15, 11.57, 35.19], [1.68, 9.71, 35.19], [1.67, 6.0, 35.19], [0.3, 9.71, 35.19], [3.05, 6.0, 35.19], [2.39, 10.56, 34.36], [0.97, 6.84, 34.36], [3.44, 8.17, 33.17], [4.86, 11.88, 33.17], [1.68, 10.87, 32.34], [1.68, 7.15, 32.34], [4.16, 12.73, 32.34], [4.15, 9.01, 32.34], [2.78, 12.73, 32.34], [0.58, 9.01, 32.34], [4.86, 6.14, 31.52], [3.44, 9.86, 31.51], [1.0, 11.15, 30.32], [2.42, 7.39, 30.31], [4.24, 6.46, 29.45], [4.2, 10.19, 29.56], [1.74, 8.28, 29.54], [1.68, 12.02, 29.49], [0.36, 8.3, 29.48], [3.06, 12.01, 29.47], [2.45, 9.17, 28.77], [0.94, 12.82, 28.66], [3.61, 7.06, 27.31], [4.89, 10.31, 27.48], [1.81, 9.43, 26.82], [2.12, 5.64, 26.6], [4.22, 11.24, 26.71], [4.35, 7.74, 26.38], [2.84, 11.27, 26.68], [0.77, 7.65, 26.31], [0.01, 12.08, 25.93], [3.65, 8.72, 25.57]], "relaxed_positions_A": [[4.17, 1.31, 6.66], [0.48, 0.94, 7.41], [1.1, 4.43, 7.58], [1.34, 1.92, 8.34], [1.53, 3.46, 8.79], [3.06, 3.67, 9.23], [0.59, 3.77, 10.07], [4.0, 3.99, 10.51], [3.79, 0.58, 10.94], [3.65, 3.05, 11.76], [3.44, 1.51, 12.21], [1.91, 1.3, 12.66], [4.38, 1.17, 13.48], [0.96, 0.96, 13.93], [1.17, 4.38, 14.38], [1.3, 1.91, 15.19], [1.51, 3.44, 15.64], [3.05, 3.65, 16.09], [0.57, 3.78, 16.91], [3.99, 3.99, 17.36], [3.78, 0.57, 17.81], [3.65, 3.05, 18.62], [3.44, 1.51, 19.07], [1.94, 1.33, 19.64], [4.41, 1.05, 20.28], [0.95, 1.01, 20.89], [1.5, 4.51, 21.15], [0.98, 2.11, 22.07], [1.13, 3.66, 22.48], [2.27, 3.7, 23.6], [4.73, 4.42, 22.96], [3.65, 4.33, 24.17], [3.34, 13.88, 25.31], [4.17, 6.26, 6.66], [0.48, 5.9, 7.41], [1.1, 9.39, 7.58], [1.34, 6.87, 8.34], [1.53, 8.41, 8.79], [3.06, 8.62, 9.23], [0.59, 8.73, 10.07], [4.0, 8.94, 10.51], [3.79, 5.53, 10.94], [3.65, 8.0, 11.76], [3.44, 6.47, 12.21], [1.91, 6.26, 12.66], [4.38, 6.13, 13.48], [0.96, 5.92, 13.93], [1.17, 9.34, 14.38], [1.3, 6.86, 15.19], [1.51, 8.39, 15.64], [3.05, 8.6, 16.09], [0.57, 8.73, 16.91], [3.99, 8.94, 17.36], [3.78, 5.52, 17.81], [3.65, 8.0, 18.62], [3.44, 6.47, 19.07], [1.89, 6.41, 19.5], [4.4, 6.11, 20.33], [1.0, 6.0, 20.78], [1.19, 9.34, 21.15], [1.26, 6.95, 22.08], [1.5, 8.49, 22.47], [3.02, 8.74, 22.98], [0.57, 9.01, 23.73], [4.0, 9.45, 24.03], [3.28, 5.74, 24.89], [4.17, 11.22, 6.66], [0.48, 10.85, 7.41], [1.1, 14.34, 7.58], [1.34, 11.82, 8.34], [1.53, 13.36, 8.79], [3.06, 13.58, 9.23], [0.59, 13.68, 10.07], [4.0, 13.9, 10.51], [3.79, 10.48, 10.94], [3.65, 12.95, 11.76], [3.44, 11.42, 12.21], [1.91, 11.21, 12.66], [4.38, 11.08, 13.48], [0.96, 10.87, 13.93], [1.17, 14.29, 14.38], [1.3, 11.82, 15.19], [1.51, 13.35, 15.64], [3.05, 13.56, 16.09], [0.57, 13.69, 16.91], [3.99, 13.9, 17.36], [3.78, 10.48, 17.81], [3.65, 12.95, 18.62], [3.44, 11.42, 19.07], [1.88, 11.22, 19.43], [4.34, 11.04, 20.34], [0.95, 10.88, 20.7], [1.31, 14.44, 21.55], [1.29, 11.81, 21.94], [1.64, 13.25, 22.59], [3.2, 13.2, 22.98], [0.68, 13.28, 23.91], [4.12, 12.75, 24.31], [3.8, 11.04, 24.08], [3.31, 3.45, 44.51], [-0.0, 14.59, 44.51], [1.6, 13.63, 43.61], [1.71, 2.48, 43.62], [4.21, 0.59, 43.78], [4.05, 4.31, 43.78], [2.8, 0.59, 43.82], [0.51, 4.31, 43.82], [4.85, 1.52, 42.93], [3.42, 5.24, 42.93], [0.94, 13.94, 41.61], [2.37, 2.79, 41.61], [4.16, 1.8, 40.87], [4.11, 5.52, 40.87], [1.66, 3.67, 40.83], [1.65, 14.82, 40.83], [0.28, 3.68, 40.87], [3.03, 14.82, 40.87], [2.35, 4.55, 40.03], [0.96, 0.83, 40.03], [3.42, 2.14, 38.84], [4.84, 13.28, 38.84], [1.66, 4.84, 38.01], [1.65, 1.13, 38.01], [4.14, 14.13, 38.01], [4.12, 2.98, 38.01], [2.76, 14.13, 38.01], [0.55, 2.98, 38.01], [4.84, 0.12, 37.18], [3.42, 3.83, 37.18], [0.95, 5.15, 35.99], [2.36, 1.44, 35.99], [4.13, 0.43, 35.16], [4.13, 4.14, 35.17], [1.66, 2.28, 35.16], [1.65, 13.43, 35.16], [0.28, 2.28, 35.16], [3.03, 13.43, 35.16], [2.36, 3.13, 34.34], [0.95, 14.28, 34.34], [3.42, 0.74, 33.15], [4.84, 4.45, 33.14], [1.66, 3.44, 32.32], [1.65, 14.59, 32.32], [4.14, 5.3, 32.32], [4.12, 1.58, 32.32], [2.76, 5.3, 32.32], [0.55, 1.58, 32.32], [4.84, 13.58, 31.49], [3.42, 2.43, 31.49], [0.95, 3.87, 30.25], [2.34, 14.84, 30.35], [4.11, 13.9, 29.45], [4.12, 2.75, 29.47], [1.64, 0.88, 29.59], [1.68, 4.65, 29.38], [0.26, 0.86, 29.54], [3.06, 4.67, 29.39], [2.28, 1.81, 28.85], [1.02, 5.49, 28.48], [3.26, 14.3, 27.58], [4.66, 2.9, 27.48], [1.37, 1.83, 26.87], [1.68, 13.23, 26.61], [3.75, 2.84, 26.35], [3.88, 0.01, 26.38], [2.5, 3.58, 26.62], [0.38, 0.06, 26.43], [4.43, 3.31, 25.19], [3.29, 1.36, 26.11], [3.31, 10.88, 44.51], [-0.0, 7.16, 44.51], [1.6, 6.2, 43.61], [1.71, 9.91, 43.62], [4.21, 8.02, 43.78], [4.05, 11.74, 43.78], [2.8, 8.02, 43.82], [0.51, 11.74, 43.82], [4.85, 8.95, 42.93], [3.42, 12.67, 42.93], [0.94, 6.51, 41.61], [2.37, 10.22, 41.61], [4.16, 9.23, 40.87], [4.11, 12.95, 40.87], [1.66, 11.1, 40.83], [1.65, 7.39, 40.83], [0.28, 11.11, 40.87], [3.03, 7.39, 40.87], [2.35, 11.98, 40.03], [0.96, 8.26, 40.03], [3.42, 9.57, 38.84], [4.84, 5.85, 38.84], [1.66, 12.27, 38.01], [1.65, 8.56, 38.01], [4.14, 6.7, 38.01], [4.12, 10.42, 38.01], [2.76, 6.7, 38.01], [0.55, 10.41, 38.01], [4.84, 7.55, 37.18], [3.42, 11.26, 37.18], [0.95, 12.58, 35.99], [2.36, 8.87, 35.99], [4.13, 7.86, 35.16], [4.13, 11.57, 35.17], [1.66, 9.71, 35.16], [1.65, 6.0, 35.16], [0.28, 9.72, 35.16], [3.03, 6.0, 35.16], [2.36, 10.56, 34.34], [0.95, 6.84, 34.34], [3.42, 8.17, 33.15], [4.84, 11.88, 33.14], [1.66, 10.87, 32.32], [1.65, 7.16, 32.32], [4.14, 12.73, 32.32], [4.12, 9.01, 32.32], [2.76, 12.73, 32.32], [0.55, 9.01, 32.32], [4.84, 6.15, 31.49], [3.42, 9.86, 31.49], [0.98, 11.14, 30.3], [2.41, 7.4, 30.29], [4.22, 6.46, 29.41], [4.18, 10.19, 29.52], [1.72, 8.28, 29.51], [1.66, 12.02, 29.46], [0.34, 8.3, 29.46], [3.04, 12.01, 29.46], [2.43, 9.16, 28.73], [0.93, 12.83, 28.64], [3.58, 7.05, 27.3], [4.87, 10.3, 27.46], [1.79, 9.42, 26.77], [2.08, 5.64, 26.57], [4.2, 11.23, 26.69], [4.33, 7.71, 26.36], [2.81, 11.26, 26.66], [0.76, 7.61, 26.31], [-0.01, 12.09, 25.93], [3.64, 8.7, 25.55]], "largest_force_eV_per_A": 0.068}, "notes_on_the_results": {"warnings": ["The joined cell has rearranged, moving an atom of O in SiO₂ by 1.7 Å and an atom of O in InBO₃ by 1.6 Å, and another search could end elsewhere.", "Alone, the slab of SiO₂ has rearranged, moving an atom of O by 2.5 Å. Its bare levels are that slab's, and the work is measured against it.", "The method joins the film to the table's slab again only where under 0.5 J/m² of work is left, so this joined cell is the search's own, and may not be the lowest. A lower one would have a higher work, and could have another line-up and dipole.", "The comparison with measurements had each search's own bare slabs and joined cell, so it doesn't test a work that is found this way."], "why_null": "Values of bare_ionisation_energy_eV, bare_electron_affinity_eV and interface_dipole_eV that aren't known to be sound are left out."}, "run_times": ["structure search with the learned potential PET-MAD and D3 (239 atoms): 958 s on 16 vCPUs (AMD EPYC).", "r²SCAN+rVV10 potentials and edges of a bulk crystal in our DFT code, 2 runs (10 to 12 atoms): 4 to 7 s each on 16 vCPUs (AMD EPYC, Intel Xeon).", "HSE06 band edges of a bulk crystal in our DFT code, 2 runs (10 to 12 atoms): 8 to 9 s each on 16 vCPUs (AMD EPYC, Intel Xeon).", "r²SCAN+rVV10 relaxation of a slab in our DFT code, 5 runs (99 to 239 atoms): 130 to 1,031 s each on 16 vCPUs (AMD EPYC, Intel Xeon).", "r²SCAN+rVV10 single point of a slab in our DFT code, 5 runs (99 to 239 atoms): 34 to 234 s each on 16 vCPUs (AMD EPYC, Intel Xeon).", "r²SCAN+rVV10 single point of the table's slab in our DFT code (99 atoms): 35 s on 16 vCPUs (AMD EPYC).", "HSE06 band edges of SiO₂, at listed points and over the zone, in our DFT code (12 atoms): 13 s on 16 vCPUs (AMD EPYC).", "HSE06 band edges of InBO₃, at listed points and over the zone, in our DFT code (10 atoms): 12 s on 16 vCPUs (AMD EPYC)."]}